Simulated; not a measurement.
{"material": "Fm-3m Co₂MnSn(110) on P4mm BaTiO₃(100)", "family": "metals on semiconductors and insulators", "design": {"substrate": "BaTiO3", "film": "Co2MnSn", "fit": 1}, "method": "One abrupt interface between two stoichiometric slabs in vacuum, at 0 K, with the film strained to the substrate. Indices are on the axes of each space group's standard setting. Each crystal was relaxed beforehand in r²SCAN+rVV10 in VASP. The learned potential PET-MAD ranked its faces and endings, and with D3 chose the arrangement, and but for magnetic metals and some other magnets set the film's thinning and inner displacements and each slab's far face, which DFT holds as they are. r²SCAN+rVV10 in our DFT code (PAW, 480 eV, dipole correction) relaxed up to 6 Å on each side of the interface, and the same atoms of each slab alone, for up to three pairs of endings. The values are those of the pair with the highest work of separation less the cost of its two cuts, which is the potential's less what the bare slabs gain in DFT. Band edges are those of the unstrained bulk crystals in HSE06, plus any spin–orbit shift from r²SCAN in VASP, lined up by the atoms' potentials in each slab's middle, and followed to the interface along any field there.", "check_against_measurements": {"summary": "The barriers were compared with published measurements on 249 pairs, whatever face was measured and with a pair's two barriers related by its measured gap, and were 0.45 eV off for electrons and 0.53 for holes (root mean square), with the largest misses on wide gaps. Their differences between two substrates under one metal beat predicting none, though for electrons only narrowly without the gaps of over 5 eV, but those between two metals on one substrate didn't: they were 0.44 eV off against 0.38, though 70% of those measured at 0.2 eV or more had the right sign. The works were compared with those of 62 pairs, mostly from liquid drops on ceramics or glass and then raised by 28% (the median by which the solid metals' calculated surface energies exceed their liquids' measured surface tensions), and were 0.76 J/m² too high on average, most of all on nitrides, SiC and diamond, and their differences were worse than predicting none (1.04 against 0.54 J/m²). The dipole is unchecked. Where two metals' barriers were calculated to differ by 0.65 eV or more, the measured difference was typically a third of that, so a ranking of metals is the calculation's, and may not hold in real contacts. The 25 electron barriers that were calculated at 0.6 eV or less, with 1.5 eV or more for holes, were 0.5 eV too low on average. About a fifth of the library was added after this comparison: most of its magnets, ordered alloys and semimetals, every crystal of over 24 atoms, and those with Pr, Nd or a noble gas. Eleven electron barriers with those metals, seven of them Cr's, were then 0.77 eV off, or 0.43 without Cr on BN, which was 2.2 eV too low. Three more were stopped unfinished.", "properties": {"electron barrier": {"bar": "missed, with an error in a change of substrate of 0.63 eV, against a bar of 0.40 and 1.31 for predicting no change", "least_change_taken_as_resolved": "0.65 eV"}, "hole barrier": {"bar": "missed, with an error in a change of substrate of 0.80 eV, against a bar of 0.40 and 1.71 for predicting no change", "least_change_taken_as_resolved": "0.8 eV"}}, "failed": {"a barrier's change between two metals on one substrate": "an error of 0.44 eV, against a bar of 0.40 and 0.38 for predicting no change", "work of separation": "an error in a change of 1.04 J/m², against a bar of 0.45 and 0.54 for predicting no change"}}, "known_limit": "Against measurements of liquid metals on crystals with a gap, this method's works of separation did worse than predicting no change. They are those of ideal, clean faces, and can be many times the measured ones, above all on diamond, SiC and nitrides.", "warnings": ["r²SCAN often makes a magnetic metal's moments too large, as it may Co₂MnSn's.", "Nothing tests how far the two crystals would react in time, or whether this interface could be grown. Other faces, endings or oxygen contents can give very different values."], "caution": "Some of these results are doubtful; see the notes after them.", "substrate": {"formula": "BaTiO3", "space_group": "P4mm", "lattice_lengths_A": [3.976, 3.976, 4.038], "face": "(100)", "cells_in_the_ending": 1, "outer_planes_before_relaxing": "TiO₂, BaO at 2.0 Å", "on_the_relaxed_bare_face": "each element's outermost atom lies at a depth of 0.0 Å for O, 0.1 Å for Ti and 1.9 Å for Ba", "hse06_gap_eV": 3.28, "r2scan_rvv10_gap_without_spin_orbit_coupling_eV": 2.21, "spin_orbit_coupling_included": true, "bare_ionisation_energy_eV": 7.45, "bare_electron_affinity_eV": 4.17}, "film": {"formula": "Co2MnSn", "space_group": "Fm-3m", "lattice_lengths_A": [5.935, 5.935, 5.935], "face": "(110)", "cells_in_the_ending": 1, "outer_planes_before_relaxing": "Co₂MnSn, Co₂MnSn at 2.1 Å", "on_the_relaxed_bare_face": "each element's outermost atom lies at a depth of 0.0 Å for Sn, 0.1 Å for Co and 0.3 Å for Mn", "note": "The lattice lengths are the unstrained crystal's, and the bare levels the strained film's.", "bare_work_function_eV": 4.61}, "fit": "2 cells of Co₂MnSn(110) on 3 of BaTiO₃(100), with [1-10] along [001], in 48.2 Å² and 123 atoms; the film is strained by +0.5% and −3.8% in the plane and +1.8% along its normal", "values": {"electron_barrier_eV": 0.17, "hole_barrier_eV": 3.11, "work_of_separation_J_per_m2": 1.44, "shortest_distance_across_A": 2.01, "interface_dipole_eV": 0.27}, "standard_errors": {"electron_barrier_eV": 0.2, "hole_barrier_eV": 0.2, "interface_dipole_eV": 0.2}, "definitions": {"electron_barrier_eV": "The substrate's conduction edge less the Fermi level.", "hole_barrier_eV": "The Fermi level less the substrate's valence edge.", "work_of_separation_J_per_m2": "The energy to part the interface into two relaxed slabs, with the film still strained.", "shortest_distance_across_A": "The shortest distance between an atom of the substrate and one of the film.", "interface_dipole_eV": "How far joining raises the film's levels against the substrate's, from where a common vacuum level puts them.", "standard_errors": "Rough allowances for tied endings, a field in a slab, charge in r²SCAN's bands or a semimetal's gap on the k-mesh. They aren't statistical, and leave out the method's own error."}, "search": ["the learned potential PET-MAD, with D3's dispersion, relaxed 32 placings of 2 pairs of endings, and has a work of separation of 1.50 J/m² for this one", "BaTiO₃ ends, before relaxing and in one cell of its face, in TiO₂, BaO at 2.0 Å", "Co₂MnSn ends, before relaxing and in one cell of its face, in Co₂MnSn, Co₂MnSn at 2.1 Å", "the potential has no spin, and was given Ni in place of Co and Cr in place of Mn", "in the search, magnetic Co₂MnSn kept its bulk's structure throughout"], "other_endings": ["in the same DFT with BaTiO₃ ending in BaO, TiO₂ at 2.0 Å, which ranks 0.80 J/m² behind: electron barrier 1.49 eV, hole barrier 1.80 eV, dipole +2.57 eV and work of separation 0.63 J/m², with a bare ionisation energy of 3.83 eV for BaTiO₃ and Sn–O nearest across (its joined cell's furthest atom, of Sn, moved 0.65 Å)"], "bonding": "shortest distance across 2.01 Å (Mn–O, the film's atom first); contacts within 1.17 times their covalent radii and 0.7 Å of both atoms' shortest: Mn–O 2.1 per nm² at 2.01 Å, Co–O 8.3 per nm² at 2.05–2.09 Å, Co–Ti 8.3 per nm² at 2.44–2.61 Å, Sn–Ti 4.2 per nm² at 3.08–3.09 Å", "magnetism": ["bulk Co₂MnSn is ferromagnetic, with 1.0 µB on Co and 3.4 µB on Mn and 5.2 µB for each formula unit, which came lowest from 10 collinear starts in VASP's r²SCAN before it was relaxed, by 96 meV for each magnetic atom; longer and non-collinear orders weren't tried, and the real crystal's may differ", "in our DFT code's spheres, which differ from VASP's, its magnetic atoms nearest the interface have 0.7 to 1.3 µB on Co and 3.2 to 3.7 µB on Mn, against 1.5 µB on Co and 3.5 µB on Mn at the bare face; inside the slab they have 1.1 µB on Co and 3.3 µB on Mn", "with spins started as in the bulk, the joined cell has 65.9 µB, and its parts 68.0"], "moments_of_the_structures_atoms_bohr_magnetons": [0.0, -0.0, -0.0, -0.0, 0.0, 0.0, -0.0, -0.0, 0.0, 0.0, 0.0, -0.0, -0.0, 0.0, 0.0, -0.0, -0.0, -0.01, 0.0, 0.0, 0.0, -0.01, -0.14, 0.0, 0.02, 0.0, -0.0, -0.0, 0.0, 0.0, 0.0, -0.0, 0.0, -0.0, 0.0, -0.0, -0.0, 0.0, -0.0, 0.0, -0.0, -0.0, -0.0, -0.0, 0.0, 0.0, -0.0, -0.06, -0.03, 0.02, 0.0, -0.0, -0.0, -0.0, -0.0, 0.0, -0.0, 0.0, -0.0, -0.0, 0.0, -0.0, 0.0, -0.0, -0.0, -0.0, -0.0, -0.0, -0.0, -0.0, -0.0, -0.0, -0.06, -0.03, 0.06, 1.49, 1.48, 3.67, -0.06, 1.11, 1.12, 3.34, -0.05, 1.07, 1.09, 3.33, -0.05, 1.07, 1.08, 3.33, -0.05, 1.22, 1.16, 3.33, -0.04, 0.67, 1.31, 3.68, -0.06, 1.48, 1.49, 3.67, -0.06, 1.12, 1.11, 3.35, -0.05, 1.09, 1.07, 3.33, -0.05, 1.08, 1.07, 3.34, -0.05, 1.16, 1.22, 3.33, -0.05, 1.31, 0.69, 3.24, -0.06], "structure": {"cell_A": [[0.0, 4.038, 0.0], [-11.928, 0.0, 0.0], [0.0, 0.0, 44.8]], "symbols": "Ba O Ti O O Ba O Ti O O Ba O Ti O O Ba O Ti O O Ba O Ti O O Ba O Ti O O Ba O Ti O O Ba O Ti O O Ba O Ti O O Ba O Ti O O Ba O Ti O O Ba O Ti O O Ba O Ti O O Ba O Ti O O Ba O Ti O O Co Co Mn Sn Co Co Mn Sn Co Co Mn Sn Co Co Mn Sn Co Co Mn Sn Co Co Mn Sn Co Co Mn Sn Co Co Mn Sn Co Co Mn Sn Co Co Mn Sn Co Co Mn Sn Co Co Mn Sn", "substrate_atoms": 75, "positions_from_the_learned_potential_A": [[-7.94, 0.02, 7.04], [-5.97, 1.97, 6.99], [-5.95, 2.07, 8.89], [-5.97, 3.97, 8.9], [-7.96, 1.98, 8.9], [-7.95, 0.01, 10.94], [-5.97, 1.97, 10.93], [-5.96, 2.09, 12.9], [-5.96, 3.95, 12.9], [-7.95, 1.97, 12.9], [-7.95, 0.01, 14.89], [-5.96, 1.97, 14.89], [-5.96, 2.09, 16.88], [-5.96, 3.95, 16.88], [-7.95, 1.97, 16.88], [-7.95, 0.01, 18.87], [-5.96, 1.97, 18.87], [-6.01, 2.09, 20.85], [-5.95, 3.95, 20.85], [-7.93, 1.97, 20.88], [-7.9, 0.01, 22.81], [-5.95, 1.99, 22.85], [-5.96, 2.0, 24.97], [-5.95, 0.02, 25.1], [-7.93, 2.01, 24.73], [-3.97, 0.02, 7.04], [-2.0, 1.97, 6.99], [-1.97, 2.07, 8.89], [-1.99, 3.97, 8.9], [-3.98, 1.98, 8.9], [-3.97, 0.01, 10.94], [-1.99, 1.97, 10.93], [-1.99, 2.09, 12.9], [-1.99, 3.95, 12.9], [-3.98, 1.97, 12.9], [-3.98, 0.01, 14.89], [-1.99, 1.97, 14.89], [-1.99, 2.09, 16.88], [-1.99, 3.95, 16.88], [-3.98, 1.97, 16.88], [-3.98, 0.01, 18.87], [-1.99, 1.97, 18.87], [-2.03, 2.08, 20.8], [-1.98, 3.94, 20.86], [-3.92, 1.97, 20.88], [-4.04, 0.01, 22.82], [-1.87, 1.96, 22.87], [-2.19, 2.08, 24.74], [-1.98, 3.95, 24.68], [-3.98, 2.02, 24.75], [-11.92, 0.02, 7.04], [-9.95, 1.97, 6.99], [-9.92, 2.07, 8.89], [-9.94, 3.97, 8.9], [-0.01, 1.98, 8.9], [-11.92, 0.01, 10.94], [-9.94, 1.97, 10.93], [-9.94, 2.09, 12.9], [-9.94, 3.95, 12.9], [0.0, 1.97, 12.9], [0.0, 0.01, 14.89], [-9.94, 1.97, 14.89], [-9.94, 2.09, 16.88], [-9.94, 3.95, 16.88], [0.0, 1.97, 16.88], [0.0, 0.01, 18.87], [-9.94, 1.97, 18.87], [-9.98, 2.08, 20.8], [-9.92, 3.94, 20.86], [-11.89, 1.97, 20.85], [-0.01, 0.0, 22.81], [-10.04, 1.95, 22.87], [-9.74, 2.09, 24.74], [-9.94, 3.93, 24.67], [-11.88, 1.56, 25.86], [-7.42, 0.11, 37.81], [-10.4, 0.11, 37.81], [-8.91, 2.13, 37.81], [-11.89, 2.13, 37.81], [-10.4, 2.13, 35.67], [-7.42, 2.13, 35.67], [-11.89, 0.11, 35.67], [-8.91, 0.11, 35.67], [-7.42, 0.11, 33.53], [-10.4, 0.11, 33.53], [-8.91, 2.13, 33.53], [-11.89, 2.13, 33.53], [-10.4, 2.13, 31.4], [-7.42, 2.13, 31.4], [-11.89, 0.11, 31.4], [-8.91, 0.11, 31.4], [-7.42, 0.11, 29.26], [-10.4, 0.11, 29.26], [-8.91, 2.13, 29.26], [-11.89, 2.13, 29.26], [-10.4, 2.13, 27.12], [-7.42, 2.13, 27.12], [-11.89, 0.11, 27.12], [-8.91, 0.11, 27.12], [-1.46, 0.11, 37.81], [-4.44, 0.11, 37.81], [-2.95, 2.13, 37.81], [-5.93, 2.13, 37.81], [-4.44, 2.13, 35.67], [-1.46, 2.13, 35.67], [-5.93, 0.11, 35.67], [-2.95, 0.11, 35.67], [-1.46, 0.11, 33.53], [-4.44, 0.11, 33.53], [-2.95, 2.13, 33.53], [-5.93, 2.13, 33.53], [-4.44, 2.13, 31.4], [-1.46, 2.13, 31.4], [-5.93, 0.11, 31.4], [-2.95, 0.11, 31.4], [-1.46, 0.11, 29.26], [-4.44, 0.11, 29.26], [-2.95, 2.13, 29.26], [-5.93, 2.13, 29.26], [-4.44, 2.13, 27.12], [-1.46, 2.13, 27.12], [-5.93, 0.11, 27.12], [-2.95, 0.11, 27.12]], "relaxed_positions_A": [[-7.94, 0.02, 7.04], [-5.97, 1.97, 6.99], [-5.95, 2.07, 8.89], [-5.97, 3.97, 8.9], [-7.96, 1.98, 8.9], [-7.95, 0.01, 10.94], [-5.97, 1.97, 10.93], [-5.96, 2.09, 12.9], [-5.96, 3.95, 12.9], [-7.95, 1.97, 12.9], [-7.95, 0.01, 14.89], [-5.96, 1.97, 14.89], [-5.96, 2.09, 16.88], [-5.96, 3.95, 16.88], [-7.95, 1.97, 16.88], [-7.95, 0.01, 18.87], [-5.96, 1.97, 18.87], [-6.01, 2.09, 20.84], [-5.96, 3.95, 20.84], [-7.94, 1.97, 20.88], [-7.95, 0.0, 22.83], [-5.96, 1.99, 22.81], [-5.97, 1.99, 24.79], [-5.96, -0.02, 24.84], [-7.93, 1.99, 24.83], [-3.97, 0.02, 7.04], [-2.0, 1.97, 6.99], [-1.97, 2.07, 8.89], [-1.99, 3.97, 8.9], [-3.98, 1.98, 8.9], [-3.97, 0.01, 10.94], [-1.99, 1.97, 10.93], [-1.99, 2.09, 12.9], [-1.99, 3.95, 12.9], [-3.98, 1.97, 12.9], [-3.98, 0.01, 14.89], [-1.99, 1.97, 14.89], [-1.99, 2.09, 16.88], [-1.99, 3.95, 16.88], [-3.98, 1.97, 16.88], [-3.98, 0.01, 18.87], [-1.99, 1.97, 18.87], [-2.02, 2.09, 20.84], [-1.97, 3.95, 20.86], [-3.94, 1.97, 20.88], [-3.99, 0.0, 22.83], [-1.9, 1.97, 22.87], [-2.11, 2.07, 24.82], [-1.99, 3.97, 24.7], [-3.99, 2.0, 24.83], [-11.92, 0.02, 7.04], [-9.95, 1.97, 6.99], [-9.92, 2.07, 8.89], [-9.94, 3.97, 8.9], [-0.01, 1.98, 8.9], [-11.92, 0.01, 10.94], [-9.94, 1.97, 10.93], [-9.94, 2.09, 12.9], [-9.94, 3.95, 12.9], [0.0, 1.97, 12.9], [0.0, 0.01, 14.89], [-9.94, 1.97, 14.89], [-9.94, 2.09, 16.88], [-9.94, 3.95, 16.88], [0.0, 1.97, 16.88], [0.0, 0.01, 18.87], [-9.94, 1.97, 18.87], [-9.98, 2.09, 20.84], [-9.93, 3.94, 20.86], [-11.9, 1.97, 20.86], [-0.0, 0.0, 22.86], [-10.01, 1.97, 22.87], [-9.83, 2.08, 24.82], [-9.93, 3.97, 24.7], [-11.9, 1.97, 25.55], [-7.44, -0.03, 37.64], [-10.43, -0.03, 37.64], [-8.93, 1.99, 37.64], [-11.92, 1.99, 37.64], [-10.43, 1.99, 35.51], [-7.44, 1.99, 35.51], [-11.92, -0.03, 35.51], [-8.93, -0.03, 35.51], [-7.44, -0.03, 33.37], [-10.43, -0.03, 33.37], [-8.93, 1.99, 33.37], [-11.92, 1.99, 33.37], [-10.4, 1.99, 31.29], [-7.41, 1.99, 31.21], [-11.92, -0.03, 31.31], [-8.9, -0.03, 31.26], [-7.45, -0.03, 29.09], [-10.44, -0.03, 29.19], [-8.94, 1.99, 29.17], [-11.92, 1.99, 29.29], [-10.56, 1.99, 27.15], [-7.55, 2.0, 26.85], [-11.91, -0.03, 26.9], [-9.04, -0.02, 27.09], [-1.48, -0.03, 37.64], [-4.46, -0.03, 37.64], [-2.97, 1.99, 37.64], [-5.95, 1.99, 37.64], [-4.46, 1.99, 35.51], [-1.48, 1.99, 35.51], [-5.95, -0.03, 35.51], [-2.97, -0.03, 35.51], [-1.48, -0.03, 33.37], [-4.46, -0.03, 33.37], [-2.97, 1.99, 33.37], [-5.95, 1.99, 33.37], [-4.5, 1.99, 31.21], [-1.5, 1.99, 31.29], [-5.95, -0.03, 31.22], [-3.0, -0.03, 31.26], [-1.47, -0.03, 29.18], [-4.46, -0.03, 29.08], [-2.97, 1.99, 29.16], [-5.95, 1.99, 29.01], [-4.35, 2.0, 26.84], [-1.34, 1.99, 27.13], [-5.95, -0.02, 26.85], [-2.87, -0.02, 27.09]], "largest_force_eV_per_A": 0.078}, "notes_on_the_results": {"warnings": ["The Fermi level has reached r²SCAN's own conduction band, whose carriers hold it back, so the barriers are less sure. The edges are read just behind the relaxed atoms."]}, "run_times": ["structure search with the learned potential PET-MAD and D3 (123 atoms): 240 s on 16 vCPUs (AMD EPYC).", "r²SCAN+rVV10 potentials and edges of a bulk crystal in our DFT code (5 atoms): 7 s on 16 vCPUs (Intel Xeon).", "HSE06 band edges of a bulk crystal in our DFT code (5 atoms): 14 s on 16 vCPUs (Intel Xeon).", "r²SCAN+rVV10 relaxation of a slab in our DFT code (123 atoms): 4,114 s on 16 vCPUs (AMD EPYC).", "r²SCAN+rVV10 relaxation of a slab in our DFT code, 6 runs (48 to 123 atoms): 78 to 3,690 s each on 16 vCPUs (AMD EPYC, Intel Xeon).", "r²SCAN+rVV10 single point of a slab in our DFT code, 2 runs (123 atoms): 660 to 848 s each on 60 vCPUs (Intel Xeon).", "r²SCAN+rVV10 single point of a slab in our DFT code, 3 runs (48 to 75 atoms): 87 to 197 s each on 16 vCPUs (AMD EPYC, Intel Xeon)."]}